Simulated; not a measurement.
{"series": "Adsorption of Al(NMe2)3 on bare oxides", "what_changes": "the oxide", "about": "These values are gathered from the members' own records, and the series may have further members that aren't given here. A pair of members is compared in the methods that have both. The methods disagree on it if two put it in opposite orders, each by more than any stated margin, and it's otherwise too close to tell if one is within that margin. Signs are counted likewise. A percentage is null where the mean size is within the margin. Agreement between methods doesn't show that they're right.", "quantities": [{"quantity": "adsorption energy, in eV", "methods_and_checks": ["Plane-wave PAW DFT, with one adsorbate in a periodic slab's cell. A learned potential proposed the poses, r²SCAN+rVV10 relaxed the best, and the other functionals took its lowest structure, which they relaxed again on metals and left as it was elsewhere, so another form may be lower in them. Each value is for the lowest structure found in which the adsorbate stays whole, counted from the clean slab and the free adsorbate, and is negative for binding. A member that reacted in every start, or in effect in its lowest structure, is missing. Reactions weren't searched for and no barrier was calculated, so a member with no remark on a lower product may be only metastable too. Members can also differ in their cell, as each one's coverage shows, and unlike surfaces in their slab's thickness and in how fully they're ended."], "members": [{"member": "bare α-Al₂O₃(0001)", "note": "0.7 per nm²; N bonded to the surface's Al at 1.93 Å, with 3 Al–N bonds much stretched; counted from the monomer, though its vapour can be largely dimers; its class is unchecked against measurements; its own record has a doubt", "r²SCAN+rVV10": -6.55, "rev-vdW-DF2": -6.07, "RPBE-D3": -6.06, "HSE06-D3": -6.82, "ωB97M-V": -6.66}, {"member": "bare anatase TiO₂(101)", "note": "0.9 per nm²; N bonded to the surface's Ti at 2.12 Å; counted from the monomer, though its vapour can be largely dimers; the search also met a lower product of a reaction, at -3.51 eV in r²SCAN+rVV10; its class is unchecked against measurements; its own record has a doubt", "r²SCAN+rVV10": -3.17, "rev-vdW-DF2": -2.68, "RPBE-D3": -2.62, "HSE06-D3": -3.34}, {"member": "bare monoclinic ZrO₂(-111)", "note": "0.8 per nm²; N bonded to the surface's Zr at 2.35 Å; counted from the monomer, though its vapour can be largely dimers; its class is unchecked against measurements", "r²SCAN+rVV10": -4.02, "rev-vdW-DF2": -3.54, "RPBE-D3": -3.47, "HSE06-D3": -4.28, "ωB97M-V": -4.23}, {"member": "bare monoclinic HfO₂(-111)", "note": "0.8 per nm²; N bonded to the surface's Hf at 2.32 Å; counted from the monomer, though its vapour can be largely dimers; its class is unchecked against measurements", "r²SCAN+rVV10": -4.24, "rev-vdW-DF2": -3.69, "RPBE-D3": -3.59, "HSE06-D3": -4.42, "ωB97M-V": -4.43}], "agreement": {"margin": 0.05, "all methods": {"on_each_member's_sign": {"agree": 4, "disagree": 0}, "on_each_pair's_order": {"agree": 6, "disagree": 0}}, "rev-vdW-DF2 against r²SCAN+rVV10": {"on_each_member's_sign": {"agree": 4, "disagree": 0}, "on_each_pair's_order": {"agree": 6, "disagree": 0}, "mean_difference": 0.5, "mean_absolute_difference_as_percent_of_the_mean_size": 11.1, "mean_absolute_difference_in_changes_between_members_as_percent_of_their_mean_size": 2.1}, "RPBE-D3 against r²SCAN+rVV10": {"on_each_member's_sign": {"agree": 4, "disagree": 0}, "on_each_pair's_order": {"agree": 6, "disagree": 0}, "mean_difference": 0.56, "mean_absolute_difference_as_percent_of_the_mean_size": 12.5, "mean_absolute_difference_in_changes_between_members_as_percent_of_their_mean_size": 4.6}, "HSE06-D3 against r²SCAN+rVV10": {"on_each_member's_sign": {"agree": 4, "disagree": 0}, "on_each_pair's_order": {"agree": 6, "disagree": 0}, "mean_difference": -0.22, "mean_absolute_difference_as_percent_of_the_mean_size": 4.9, "mean_absolute_difference_in_changes_between_members_as_percent_of_their_mean_size": 3.7}, "ωB97M-V against r²SCAN+rVV10": {"on_each_member's_sign": {"agree": 3, "disagree": 0}, "on_each_pair's_order": {"agree": 3, "disagree": 0}, "mean_difference": -0.17, "mean_absolute_difference_as_percent_of_the_mean_size": 3.4, "mean_absolute_difference_in_changes_between_members_as_percent_of_their_mean_size": 4.0}}}]}